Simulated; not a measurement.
{"material": "P4/nmm ThOTe(001) on I-42m Ag₂BaGeS₄(001)", "family": "junctions of semiconductors and insulators", "design": {"substrate": "Ag2BaGeS4", "film": "ThOTe", "fit": 1}, "method": "One abrupt interface between two stoichiometric slabs in vacuum, at 0 K, with the film strained to the substrate. Indices are on the axes of each space group's standard setting. Each crystal was relaxed beforehand in r²SCAN+rVV10 in VASP. The learned potential PET-MAD ranked its faces and endings, and with D3 chose the arrangement, and but for magnetic metals and some other magnets set the film's thinning and inner displacements and each slab's far face, which DFT holds as they are. r²SCAN+rVV10 in our DFT code (PAW, 480 eV, dipole correction) relaxed up to 6 Å on each side of the interface, and the same atoms of each slab alone, for up to three pairs of endings. The values are those of the pair with the highest work of separation less the cost of its two cuts, which is the potential's less what the bare slabs gain in DFT. Band edges are those of the unstrained bulk crystals in HSE06, plus any spin–orbit shift from r²SCAN in VASP, lined up by the atoms' potentials in each slab's middle, and followed to the interface along any field there.", "check_against_measurements": {"summary": "The valence offsets were compared with published measurements on 103 pairs, whatever face was measured, and the conduction offsets on 40, many of them derived from measured gaps. They were 0.91 and 0.93 eV off (root mean square). Half of the valence offsets were within 0.38 eV, but 19 missed by over 1 eV, and the worst by 3.9 eV. Sorted afterwards, those with a face that is said to be made neutral by a partly filled plane, or with a warning of a field, did no better than predicting no change, and those with a gap of over 6 eV were about 1.2 eV off. The work and the dipole are unchecked. About a fifth of the library was added after this comparison: most of its magnets, ordered alloys and semimetals, every crystal of over 24 atoms, and those with Pr, Nd or a noble gas.", "properties": {"valence offset": {"bar": "missed, with a mean error in a change of 0.92 eV, against a bar of 0.35 and 1.76 for predicting no change", "least_change_taken_as_resolved": "0.95 eV"}, "conduction offset": {"bar": "missed, with a mean error in a change of 0.70 eV, against a bar of 0.35 and 1.42 for predicting no change", "least_change_taken_as_resolved": "0.95 eV"}}}, "known_limit": "Our DFT code often warns that a k-mesh, which is shifted off Γ, lacks the crystal's symmetry. For 107 bulk crystals with that warning, the HSE06 gaps were within 0.1 eV of VASP's. Its effect on the slabs is untested.", "warnings": ["Nothing tests how far the two crystals would react in time, or whether this interface could be grown. Other faces, endings or oxygen contents can give very different values."], "caution": "Some of these results are doubtful; see the notes after them.", "substrate": {"formula": "Ag2BaGeS4", "space_group": "I-42m", "lattice_lengths_A": [6.813, 6.813, 8.001], "face": "(001)", "cells_in_the_ending": 1, "outer_planes_before_relaxing": "Ag, S₂ at 0.7 Å, BaGe at 2.0 Å (the cut goes through a plane of Ag₂, and leaves it partly filled, with Ag)", "on_the_relaxed_bare_face": "each element's outermost atom lies at a depth of 0.0 Å for S, 0.1 Å for Ag, 1.2 Å for Ge and 1.4 Å for Ba", "hse06_gap_eV": 1.63, "r2scan_rvv10_gap_without_spin_orbit_coupling_eV": 0.98, "spin_orbit_coupling_included": true, "bare_ionisation_energy_eV": 5.38, "bare_electron_affinity_eV": 3.75}, "film": {"formula": "ThOTe", "space_group": "P4/nmm", "lattice_lengths_A": [4.131, 4.131, 7.666], "face": "(001)", "cells_in_the_ending": 1, "outer_planes_before_relaxing": "Te, Th at 1.5 Å, O₂ at 2.8 Å", "on_the_relaxed_bare_face": "each element's outermost atom lies at a depth of 0.0 Å for Te, 1.5 Å for Th and 2.7 Å for O", "note": "The lattice lengths are the unstrained crystal's, and the bare levels the strained film's.", "hse06_gap_eV": 0.54, "r2scan_rvv10_gap_without_spin_orbit_coupling_eV": 0.61, "spin_orbit_coupling_included": true, "bare_ionisation_energy_eV": 5.42, "bare_electron_affinity_eV": 4.88}, "fit": "5 cells of ThOTe(001) on 2 of Ag₂BaGeS₄(001), with [2-10] along [1-10], in 92.8 Å² and 186 atoms; the film is strained by +4.3% and +4.3% in the plane and −6.4% along its normal", "values": {"valence_offset_eV": -0.2, "conduction_offset_eV": -1.28, "work_of_separation_J_per_m2": 0.28, "shortest_distance_across_A": 3.13, "interface_dipole_eV": -0.15, "alignment": "staggered (type II), with the lower conduction edge in ThOTe and the higher valence edge in Ag₂BaGeS₄"}, "standard_errors": {"valence_offset_eV": 0.2, "conduction_offset_eV": 0.2, "interface_dipole_eV": 0.2}, "definitions": {"valence_offset_eV": "The film's valence edge less the substrate's.", "conduction_offset_eV": "The film's conduction edge less the substrate's.", "work_of_separation_J_per_m2": "The energy to part the interface into two relaxed slabs, with the film still strained.", "shortest_distance_across_A": "The shortest distance between an atom of the substrate and one of the film.", "interface_dipole_eV": "How far joining raises the film's levels against the substrate's, from where a common vacuum level puts them.", "standard_errors": "Rough allowances for tied endings, a field in a slab, charge in r²SCAN's bands or a semimetal's gap on the k-mesh. They aren't statistical, and leave out the method's own error."}, "search": ["the learned potential PET-MAD, with D3's dispersion, relaxed 32 placings, and has a work of separation of 0.24 J/m² for this one", "Ag₂BaGeS₄ ends, before relaxing and in one cell of its face, in Ag, S₂ at 0.7 Å, BaGe at 2.0 Å (the cut goes through a plane of Ag₂, and leaves it partly filled, with Ag)", "ThOTe ends, before relaxing and in one cell of its face, in Te, Th at 1.5 Å, O₂ at 2.8 Å"], "other_endings": [], "bonding": "shortest distance across 3.13 Å (Te–Ag, the film's atom first); contacts within 1.17 times their covalent radii and 0.7 Å of both atoms' shortest: Te–Ag 3.2 per nm² at 3.13–3.26 Å, Te–Ba 1.1 per nm² at 3.94 Å", "structure": {"cell_A": [[6.813, 6.813, 0.0], [-6.813, 6.813, 0.0], [0.0, 0.0, 60.48]], "symbols": "Ag S S Ba Ge S S Ag Ag S S Ba Ge S S Ag Ag S S Ba Ge S S Ag Ag S S Ba Ge S S Ag Ag S S Ba Ge S S Ag Ag S S Ba Ge S S Ag Ag S S Ba Ge S S Ag Ag S S Ba Ge S S Ag Ag S S Ba Ge S S Ag Ag S S Ba Ge S S Ag Ag S S Ba Ge S S Ag Ag S S Ba Ge S S Ag Te Th O O Th Te Te Th O O Th Te Te Th O O Th Te Te Th O O Th Te Te Th O O Th Te Te Th O O Th Te Te Th O O Th Te Te Th O O Th Te Te Th O O Th Te Te Th O O Th Te Te Th O O Th Te Te Th O O Th Te Te Th O O Th Te Te Th O O Th Te Te Th O O Th Te", "substrate_atoms": 96, "positions_from_the_learned_potential_A": [[-0.01, 3.42, 7.96], [-1.28, 12.24, 7.86], [1.26, 1.41, 7.87], [3.41, 3.41, 9.3], [-0.01, 0.01, 9.04], [-1.31, 8.07, 10.37], [1.31, 5.57, 10.35], [-3.41, 6.81, 11.17], [-0.0, 10.23, 11.06], [2.09, 2.12, 11.94], [-2.1, 11.51, 11.94], [0.0, 0.0, 13.17], [3.41, 3.41, 13.17], [2.11, 4.7, 14.42], [-2.11, 8.93, 14.42], [0.0, 3.41, 15.17], [-3.41, 6.81, 15.17], [5.52, 5.52, 15.92], [1.29, 1.29, 15.92], [3.41, 3.41, 17.17], [0.0, 0.0, 17.17], [-1.29, 8.11, 18.42], [1.29, 5.52, 18.42], [-3.41, 6.81, 19.17], [0.0, 3.41, 19.17], [2.11, 2.11, 19.92], [-2.11, 11.51, 19.92], [0.0, 0.0, 21.17], [3.41, 3.41, 21.17], [2.11, 4.7, 22.42], [-2.11, 8.93, 22.42], [0.0, 3.41, 23.17], [-3.41, 6.81, 23.17], [5.52, 5.52, 23.92], [1.29, 1.29, 23.92], [3.41, 3.41, 25.17], [0.0, 0.0, 25.17], [-1.28, 8.09, 26.44], [1.31, 5.5, 26.38], [-3.43, 6.89, 27.31], [-0.09, 3.44, 27.12], [2.01, 2.23, 27.99], [-2.03, 11.45, 27.9], [6.65, 6.95, 29.12], [-3.32, 10.2, 29.22], [2.43, 4.79, 30.58], [-2.08, 8.61, 30.13], [-3.54, 6.7, 30.36], [-0.01, 10.23, 7.96], [-1.28, 5.43, 7.86], [1.26, 8.23, 7.87], [-3.41, 3.41, 9.3], [-0.01, 6.82, 9.04], [5.5, 8.07, 10.37], [-5.5, 5.57, 10.35], [3.4, 6.81, 11.17], [-0.0, 3.41, 11.06], [2.09, 8.93, 11.94], [-2.1, 4.7, 11.94], [0.0, 6.81, 13.17], [-3.41, 3.41, 13.17], [-4.7, 4.7, 14.42], [-2.11, 2.11, 14.42], [-0.0, 10.22, 15.17], [3.41, 6.81, 15.17], [-1.29, 5.52, 15.92], [1.29, 8.11, 15.92], [-3.41, 3.41, 17.17], [0.0, 6.81, 17.17], [-1.29, 1.29, 18.42], [1.29, 12.33, 18.42], [3.41, 6.81, 19.17], [-0.0, 10.22, 19.17], [2.11, 8.93, 19.92], [-2.11, 4.7, 19.92], [0.0, 6.81, 21.17], [-3.41, 3.41, 21.17], [2.11, 11.51, 22.42], [-2.11, 2.11, 22.42], [-0.0, 10.22, 23.17], [3.41, 6.81, 23.17], [-1.29, 5.52, 23.92], [1.29, 8.11, 23.92], [-3.41, 3.41, 25.17], [0.0, 6.81, 25.17], [5.48, 8.12, 26.37], [-5.51, 5.56, 26.44], [3.43, 6.74, 27.34], [0.1, 10.19, 27.13], [2.16, 8.85, 27.96], [-2.14, 4.69, 28.0], [0.13, 6.68, 29.14], [3.3, 10.25, 29.28], [1.79, 11.59, 30.15], [-2.22, 2.31, 30.68], [3.49, 6.94, 30.78], [-2.45, 2.56, 52.62], [0.27, 3.92, 51.13], [-1.77, 4.61, 50.01], [-0.41, 1.88, 50.02], [-2.45, 2.56, 48.85], [0.28, 3.92, 47.46], [-2.45, 2.56, 45.46], [0.28, 3.92, 44.05], [-1.77, 4.6, 42.87], [-0.4, 1.88, 42.87], [-2.45, 2.56, 41.68], [0.28, 3.92, 40.28], [-2.45, 2.56, 38.28], [0.26, 3.91, 36.88], [-1.76, 4.55, 35.75], [-0.46, 1.83, 35.7], [-2.44, 2.54, 34.47], [0.23, 3.92, 33.17], [-5.18, 8.01, 52.62], [-2.45, 9.37, 51.13], [2.32, 3.24, 50.01], [-3.13, 7.33, 50.02], [-5.18, 8.01, 48.85], [-2.45, 9.37, 47.46], [-5.17, 8.01, 45.46], [-2.45, 9.37, 44.05], [2.32, 3.24, 42.87], [-3.13, 7.33, 42.87], [-5.17, 8.01, 41.68], [-2.45, 9.37, 40.28], [-5.17, 8.01, 38.28], [-2.45, 9.4, 36.86], [2.26, 3.28, 35.75], [-3.14, 7.34, 35.81], [-5.18, 8.0, 34.68], [-2.47, 9.36, 33.34], [3.0, 5.29, 52.62], [5.72, 6.65, 51.13], [3.68, 7.33, 50.01], [-1.77, 11.42, 50.02], [3.0, 5.28, 48.85], [5.73, 6.65, 47.46], [3.0, 5.28, 45.46], [5.73, 6.65, 44.05], [3.68, 7.33, 42.87], [-1.77, 11.42, 42.87], [3.0, 5.28, 41.68], [5.73, 6.65, 40.28], [3.0, 5.28, 38.28], [5.7, 6.65, 36.91], [3.68, 7.33, 35.64], [-1.77, 11.49, 35.72], [2.97, 5.28, 34.55], [5.81, 6.57, 32.96], [0.27, 10.74, 52.62], [-3.82, 5.28, 51.13], [-5.85, 5.97, 50.01], [2.32, 10.05, 50.02], [0.27, 10.73, 48.85], [-3.81, 5.28, 47.46], [0.28, 10.73, 45.46], [-3.81, 5.28, 44.05], [-5.85, 5.97, 42.87], [2.32, 10.05, 42.87], [0.28, 10.73, 41.68], [-3.81, 5.28, 40.28], [0.28, 10.73, 38.28], [-3.79, 5.25, 36.86], [-5.9, 5.96, 35.72], [2.34, 10.0, 35.67], [0.27, 10.73, 34.63], [-3.75, 5.35, 33.26], [-1.09, 6.65, 52.62], [1.63, 8.01, 51.13], [-0.4, 8.69, 50.01], [0.96, 5.97, 50.02], [-1.09, 6.64, 48.85], [1.64, 8.01, 47.46], [-1.08, 6.65, 45.46], [1.64, 8.01, 44.05], [-0.4, 8.69, 42.87], [0.96, 5.97, 42.87], [-1.08, 6.64, 41.68], [1.64, 8.01, 40.28], [-1.08, 6.65, 38.28], [1.68, 8.02, 36.9], [-0.34, 8.7, 35.74], [0.99, 6.0, 35.73], [-1.08, 6.65, 34.69], [1.53, 7.99, 32.97]], "relaxed_positions_A": [[-0.01, 3.42, 7.96], [-1.28, 12.24, 7.86], [1.26, 1.41, 7.87], [3.41, 3.41, 9.3], [-0.01, 0.01, 9.04], [-1.31, 8.07, 10.37], [1.31, 5.57, 10.35], [-3.41, 6.81, 11.17], [-0.0, 10.23, 11.06], [2.09, 2.12, 11.94], [-2.1, 11.51, 11.94], [0.0, 0.0, 13.17], [3.41, 3.41, 13.17], [2.11, 4.7, 14.42], [-2.11, 8.93, 14.42], [0.0, 3.41, 15.17], [-3.41, 6.81, 15.17], [5.52, 5.52, 15.92], [1.29, 1.29, 15.92], [3.41, 3.41, 17.17], [0.0, 0.0, 17.17], [-1.29, 8.11, 18.42], [1.29, 5.52, 18.42], [-3.41, 6.81, 19.17], [0.0, 3.41, 19.17], [2.11, 2.11, 19.92], [-2.11, 11.51, 19.92], [0.0, 0.0, 21.17], [3.41, 3.41, 21.17], [2.11, 4.7, 22.42], [-2.11, 8.93, 22.42], [0.0, 3.41, 23.17], [-3.41, 6.81, 23.17], [5.52, 5.52, 23.92], [1.29, 1.29, 23.92], [3.41, 3.41, 25.17], [0.0, 0.0, 25.17], [-1.27, 8.08, 26.47], [1.3, 5.49, 26.39], [-3.44, 6.91, 27.24], [-0.1, 3.44, 27.14], [2.01, 2.25, 28.0], [-2.04, 11.45, 27.89], [6.62, 6.98, 29.12], [-3.31, 10.19, 29.22], [2.45, 4.76, 30.61], [-2.05, 8.59, 30.1], [-3.54, 6.69, 30.24], [-0.01, 10.23, 7.96], [-1.28, 5.43, 7.86], [1.26, 8.23, 7.87], [-3.41, 3.41, 9.3], [-0.01, 6.82, 9.04], [5.5, 8.07, 10.37], [-5.5, 5.57, 10.35], [3.4, 6.81, 11.17], [-0.0, 3.41, 11.06], [2.09, 8.93, 11.94], [-2.1, 4.7, 11.94], [0.0, 6.81, 13.17], [-3.41, 3.41, 13.17], [-4.7, 4.7, 14.42], [-2.11, 2.11, 14.42], [0.0, 10.22, 15.17], [3.41, 6.81, 15.17], [-1.29, 5.52, 15.92], [1.29, 8.11, 15.92], [-3.41, 3.41, 17.17], [0.0, 6.81, 17.17], [-1.29, 1.29, 18.42], [1.29, 12.33, 18.42], [3.41, 6.81, 19.17], [0.0, 10.22, 19.17], [2.11, 8.93, 19.92], [-2.11, 4.7, 19.92], [0.0, 6.81, 21.17], [-3.41, 3.41, 21.17], [2.11, 11.51, 22.42], [-2.11, 2.11, 22.42], [0.0, 10.22, 23.17], [3.41, 6.81, 23.17], [-1.29, 5.52, 23.92], [1.29, 8.11, 23.92], [-3.41, 3.41, 25.17], [0.0, 6.81, 25.17], [5.48, 8.12, 26.37], [-5.52, 5.57, 26.46], [3.44, 6.72, 27.35], [0.12, 10.18, 27.13], [2.18, 8.84, 27.97], [-2.16, 4.69, 28.03], [0.16, 6.66, 29.13], [3.29, 10.26, 29.3], [1.74, 11.6, 30.11], [-2.27, 2.31, 30.75], [3.48, 6.93, 30.76], [-2.46, 2.55, 52.69], [0.27, 3.91, 51.2], [-1.77, 4.6, 50.08], [-0.41, 1.87, 50.08], [-2.46, 2.55, 48.92], [0.27, 3.91, 47.52], [-2.45, 2.55, 45.52], [0.27, 3.91, 44.12], [-1.77, 4.6, 42.93], [-0.41, 1.87, 42.94], [-2.45, 2.55, 41.74], [0.27, 3.91, 40.35], [-2.45, 2.55, 38.35], [0.26, 3.91, 36.94], [-1.76, 4.56, 35.8], [-0.45, 1.81, 35.72], [-2.44, 2.53, 34.47], [0.23, 3.91, 33.14], [-5.18, 8.0, 52.69], [-2.46, 9.36, 51.2], [2.31, 3.24, 50.08], [-3.14, 7.32, 50.08], [-5.18, 8.0, 48.92], [-2.45, 9.36, 47.52], [-5.18, 8.0, 45.52], [-2.45, 9.36, 44.12], [2.32, 3.23, 42.93], [-3.14, 7.32, 42.94], [-5.18, 8.0, 41.74], [-2.45, 9.36, 40.35], [-5.18, 8.0, 38.35], [-2.46, 9.38, 36.92], [2.26, 3.27, 35.79], [-3.14, 7.33, 35.84], [-5.19, 8.0, 34.64], [-2.47, 9.38, 33.31], [2.99, 5.28, 52.69], [5.72, 6.64, 51.2], [3.68, 7.32, 50.08], [-1.78, 11.41, 50.08], [2.99, 5.27, 48.92], [5.72, 6.64, 47.52], [3.0, 5.28, 45.52], [5.72, 6.64, 44.12], [3.68, 7.32, 42.93], [-1.77, 11.41, 42.94], [3.0, 5.27, 41.74], [5.72, 6.64, 40.35], [3.0, 5.28, 38.35], [5.7, 6.64, 36.95], [3.67, 7.32, 35.65], [-1.75, 11.48, 35.76], [2.96, 5.28, 34.54], [5.84, 6.57, 32.96], [0.27, 10.73, 52.69], [-3.82, 5.28, 51.2], [-5.86, 5.96, 50.08], [2.31, 10.05, 50.08], [0.27, 10.72, 48.92], [-3.81, 5.28, 47.52], [0.27, 10.73, 45.52], [-3.81, 5.28, 44.12], [-5.86, 5.96, 42.93], [2.31, 10.05, 42.94], [0.27, 10.72, 41.74], [-3.81, 5.28, 40.35], [0.27, 10.73, 38.35], [-3.79, 5.26, 36.93], [-5.88, 5.95, 35.75], [2.33, 10.0, 35.69], [0.27, 10.73, 34.61], [-3.72, 5.35, 33.21], [-1.1, 6.64, 52.69], [1.63, 8.0, 51.2], [-0.41, 8.69, 50.08], [0.95, 5.96, 50.08], [-1.09, 6.64, 48.92], [1.64, 8.0, 47.52], [-1.09, 6.64, 45.52], [1.64, 8.0, 44.12], [-0.41, 8.68, 42.93], [0.95, 5.96, 42.94], [-1.09, 6.64, 41.74], [1.64, 8.0, 40.35], [-1.09, 6.64, 38.35], [1.66, 8.01, 36.95], [-0.34, 8.69, 35.78], [0.98, 5.99, 35.75], [-1.07, 6.64, 34.65], [1.5, 7.96, 32.95]], "largest_force_eV_per_A": 0.021}, "notes_on_the_results": {"warnings": ["Ag₂BaGeS₄'s bare levels, and so the dipole, are those of its partly filled plane, and may be far from a real surface's. So may the line-up, where the crystals hardly bond.", "In the slab of ThOTe, the elements' potentials have shifted from the bulk's by amounts that differ by 0.31 eV, and their mean places its edges.", "In r²SCAN's narrower gaps the two crystals' bands overlap, so charge that passes between them may make the offsets too small."]}, "run_times": ["structure search with the learned potential PET-MAD and D3 (186 atoms): 302 s on 16 vCPUs (AMD EPYC).", "r²SCAN+rVV10 potentials and edges of a bulk crystal in our DFT code, 2 runs (6 to 8 atoms): 5 s each on 16 vCPUs (AMD EPYC).", "HSE06 band edges of a bulk crystal in our DFT code, 2 runs (6 to 8 atoms): 12 to 14 s each on 16 vCPUs (AMD EPYC).", "r²SCAN+rVV10 relaxation of a slab in our DFT code, 3 runs (90 to 186 atoms): 36 to 777 s each on 16 vCPUs (AMD EPYC).", "r²SCAN+rVV10 single point of a slab in our DFT code, 3 runs (90 to 186 atoms): 34 to 342 s each on 16 vCPUs (AMD EPYC, Intel Xeon)."]}